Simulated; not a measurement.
{"formula": "Rb2GdIrO6", "space_group": "Fm-3m", "property": "altermagnetism and spin splitting", "method": {"name": "r²SCAN", "program": "dft", "known_error": "Its classing of a given order agreed with a second analysis for all 137 antiferromagnets in our tests, so it is as sure as the calculated order and structure."}, "notes": ["These values belong to the calculated collinear order, which may well not be the real one, and another order would have others.", "The values leave out spin–orbit coupling.", "The remaining notes are on the crystal's structure and ground state.", "Without a U, r²SCAN can turn an insulating oxide or halide with moments into a metal.", "The magnetic orders were compared without spin–orbit coupling, which is strong on Ir, and can change which is lowest.", "r²SCAN can give a metal moments that are too large, or that the real one lacks, and can choose the wrong order."], "caution": "The crystal's structure or ground state is in some doubt; see the notes after the results.", "structure": {"cell": {"a": 8.38}, "sites": [["Rb", "8c", 0.25, 0.25, 0.25], ["Gd", "4a", 0, 0, 0], ["Ir", "4b", 0.5, 0.5, 0.5], ["O", "24e", 0.2733, 0, 0]], "relaxed_in": "r²SCAN", "starting_structure": "a guess, made by putting other elements into another crystal's structure, and relaxing or resizing it with learned potentials"}, "values": {"is_altermagnet": false, "largest_spin_moment_within_a_sphere_μB": 6.84}, "ground_state": {"method": "r²SCAN", "program": "dft", "energy_above_hull_meV_per_atom": 5, "magnetic_order": "antiferromagnetic", "kind_of_order_is_decided_in_this_method": false}, "notes_on_the_results": {"notes": ["In the calculated order, Ir spins are opposed in half of the Ir–Ir pairs at 5.93 Å and in all at 8.38 Å. In the calculated order, Gd spins are opposed in half of the Gd–Gd pairs at 5.93 Å and in all at 8.38 Å. The real crystal's pattern can be another.", "It isn't an altermagnet, since a translation takes one spin's atoms to the other's, which makes the two spins' bands the same at every k-point. None of the orders that were searched is one.", "The remaining notes are on the crystal's structure and ground state.", "The magnetic order is undecided, since the lowest states are too close to rank with confidence.", "The Ir ions lie on a symmetry axis and, by a rough count from the net moment, may have their d level partly filled. Uniform strains that split it led to no clearly lower state, but no run started from a Jahn–Teller distortion that alternates from ion to ion. So r²SCAN could have missed a gap that needs such a distortion, or an order of the orbitals or charges."]}}